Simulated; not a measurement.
{"formula": "AcSeCl", "space_group": "Pnma", "property": "orbital make-up of the electronic states", "method": {"name": "r²SCAN+rVV10, with Löwdin's projections of the states", "program": "our DFT code", "known_error": "In our tests on 61 crystals, our DFT code and VASP agreed within 0.05 eV on a centre and 1 point on a share nine times in ten, but another choice of orbitals often changes a share by 10 to 60% of itself, and typically moves a centre by 0.1 eV, or by 0.3 for an early metal's d and 0.7 for a metal's p."}, "notes": ["Our DFT code projects the states on free atoms' orbitals, made orthogonal by Löwdin's method, and our own script averages over energy, so counts and shares are approximate.", "A shell's centre is the mean energy of the middle 80% of its filled states, over all its element's atoms, and its marks are the means around their 10% and 90% points. Its count includes its share of the bonds, so a formally empty shell has one too.", "Energies are from the valence-band top, and states are counted down to −12 eV, or −17 for Ac 6d, Se 4p and Cl 3p. A shell may have gaps between its marks, so its centre is a mean and needn't be a level. Weight in a distant band can pull a mark far out, and the centre too.", "The shares of the highest filled and the lowest empty state are means over any states that are degenerate with them. Those within 0.3 eV can differ, since a flatter band nearby can outweigh that state.", "The rest of the states lies in shells that aren't named, such as most elements' outer s, or in no orbital, as between the atoms. Most metals' empty p shells aren't projected on, so their neighbours' counts and shares take in part of that weight.", "The d shell of Ac is wide enough to take in part of the neighbours' states, so its weight in the filled states can be too high.", "The f shell of Ac is empty in the free atom, so its count is mixed in from other states, and its weight in the filled states depends much on the projection.", "r²SCAN puts the empty f levels of Ac too low, so their share of the lowest empty states can be too high.", "These states are calculated without spin–orbit coupling, which would split Se 4p.", "The remaining notes are on the crystal's structure and ground state.", "The gap in r²SCAN+rVV10 is typically 20 to 30% too narrow, by our tests.", "With spin–orbit coupling a gap in r²SCAN+rVV10 is usually too narrow, so it needn't be nearer the real one than the gap without."], "structure": {"cell": {"a": 7.815, "b": 4.492, "c": 9.34}, "sites": [["Ac", "4c", 0.2402, 0.25, 0.1303], ["Se", "4c", 0.0435, 0.25, 0.8261], ["Cl", "4c", 0.1325, 0.25, 0.4403]], "relaxed_in": "r²SCAN+rVV10", "starting_structure": "a guess, made by putting other elements into another crystal's structure, and relaxing or resizing it with learned potentials"}, "values": {"filled_shells": {"Ac 6d": {"electrons_per_atom": 1.7, "centre_eV": null, "lower_mark_eV": null, "upper_mark_eV": -1.0}, "Ac 5f": {"electrons_per_atom": 0.4, "centre_eV": -2.64, "lower_mark_eV": -8.7, "upper_mark_eV": -0.6}, "Se 4p": {"electrons_per_atom": 4.6, "centre_eV": -1.24, "lower_mark_eV": -2.7, "upper_mark_eV": -0.5}, "Cl 3p": {"electrons_per_atom": 5.3, "centre_eV": -4.01, "lower_mark_eV": -4.8, "upper_mark_eV": -2.4}}, "shares_within_0.3_eV_of_the_valence_band_top_percent": {"Se 4p": 79, "Cl 3p": 11, "Ac 6d": 4, "Ac 5f": 4, "the rest": 3}, "shares_within_0.3_eV_of_the_conduction_band_bottom_percent": {"Ac 6d": 81, "Ac 5f": 8, "Se 4p": 2, "Cl 3p": 1, "the rest": 8}, "shares_of_the_highest_filled_state_percent": {"Se 4p": 77, "Cl 3p": 15, "Ac 6d": 5, "Ac 5f": 1, "the rest": 2}, "shares_of_the_lowest_empty_state_percent": {"Ac 6d": 83, "Ac 5f": 6, "Se 4p": 1, "the rest": 9}}, "ground_state": {"method": "r²SCAN+rVV10", "program": "our DFT code", "energy_above_hull_meV_per_atom": 0, "magnetic_order": "none"}, "notes_on_the_results": {"notes": ["Part of Ac 6d lies far down, among the s bands, which pull its lower mark down to −13.8 eV, and can pull its centre too, which comes out at −4.17 eV, so neither is given as a value."]}, "run_times": {"this_property": ["Our DFT code, r²SCAN+rVV10 single point with density of states (12 atoms, 72 k-points, 546-point k-mesh for the density of states): 59 s on 16 vCPUs (Intel Xeon)."]}}